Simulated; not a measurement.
{"series": "Thermal ALD on Mo(111) from Mo(N(CH3)2)4", "what_changes": "the co-reactant", "about": "These values are gathered from the members' own records, and the series may have further members that aren't given here. A pair of members is compared in the methods that have both. The methods disagree on it if two put it in opposite orders, each by more than any stated margin, and it's otherwise too close to tell if one is within that margin. Signs are counted likewise. A percentage is null where the mean size is within the margin. Agreement between methods doesn't show that they're right.", "quantities": [{"quantity": "the lowest temperature at which the film grows, limited or not, in K", "methods_and_checks": ["Our own mean-field simulations of thermal ALD on one face of the film, every 25 °C from 50 to 650 °C, with rate constants from plane-wave DFT: rev-vdW-DF2's structures and vibrations, and each functional's single points. Doses are 10 Pa of the precursor for 2 s and 100 Pa of each co-reactant for 10 s. optB88-vdW is close kin to rev-vdW-DF2, and RPBE has no dispersion, which can give a molecule a false barrier to landing. The model has only the film's own surface and buries free carbon only where a quantity says so, so it can miss the decomposition that ends a real window. It assumes that by-products never return, so that an uphill cycle can run, that a dose of Si or B limits itself, and that just one layer of a compound film can react in a cycle, and mixes freely. It also assumes that H and a co-reactant's own species don't crowd the precursor's, though in DFT's layers they do. Many windows rest on that, so a note gives rev-vdW-DF2's value with shared crowding where it differs. Each cycle has its own list of steps, whose choice can change a carbon-bearing precursor's growth hundreds of times, and decide whether there is any. A full layer can jam, since a step's products need their whole size in it, which can give a false lack of growth. Growth can be very sensitive to those sizes: making one residue 7% smaller cut one cycle's a hundredfold, and giving fragments that differ only in H their own sizes, in place of one, moved some onsets by over 200 K, in several functionals alike. Growth counts as the film's where it's near its composition, the precursor doesn't go on depositing with its residues, and no one foreign solid stays favoured, with over one atom a nm² of its foreign elements on the face, through all the doses (in unlimited growth, the precursor's) of the last cycle, or of most of the last ones where they swing. One usually is after some dose, so a real film may be impure. Growth doesn't count as self-limited where a longer dose of the precursor, or of a co-reactant with Al or Zn, was found to raise the deposit steeply, to several layers. All four functionals put every checked deposition from a halide, a carbonyl or RuO4 too far uphill, by about half of its enthalpy's mean size, so a lack of growth, or etching, may be false even where they agree. This model missed our pass mark against published processes (70% of each outcome right, and temperatures within 50 K, better than guessing their median and 75% in order). So did an earlier version, whose cases guided its changes. It ran at its own doses, on flat faces, and is fitted to no case, but wasn't built blind to any. Growth counted, self-limited or not, at any temperature that the paper tried, unless one foreign solid stayed favoured. The figures are rev-vdW-DF2's. Its new cases are too few for a pass. Of 6 processes that grew the metal, it grew it in 3, but all of those are just old cases with one more dose. In 6 that grew an oxide or a nitride, it grew no metal, but nothing else either. For 7 precursors, its temperatures of decomposition were a mean 219 K from the published ones (42% of the absolute temperature; +162 K with its sign), or 120 K (23%; +40 K) if their carbon can become graphite, against 85 K for guessing their median. Many of the published ones are only upper bounds, and one is disputed. On the old cases, which are no test of the changes, it grew the metal in 19 of the 24 that did (RPBE in 4, and rev-vdW-DF2 in 2 if every adsorbate crowds every other), and wrongly in 3 of the 11 that didn't. It was off by 78 K (16%; +58 K) in 18 lowest reported temperatures of growth, against 47 K for guessing, and by 267 K (50%; +255 K) in 8 of decomposition, or 126 K (24%; +37 K) with graphite, against 86 K. Temperatures outside 50 to 650 °C count as those ends, and without graphite 9 of the 15 precursors didn't decompose below 650 °C. Most of the processes that grew the metal burn the ligands of Ru, Rh or Ir, and none confirms the model's growth from a chloride, or of a silicide or an aluminide. The model also missed our pass mark on published processes for Co, Cu, Ni, Pt, W and four nitrides, with no silicide or aluminide among them. They were listed beforehand, but the model was then changed after runs on closely related cycles, and a few weren't calculated. In rev-vdW-DF2 it grew the metal in 13 of 15 that did (7 if every adsorbate crowds every other, and 4 in RPBE), though two of those were only a Cu precursor's own decomposition. The count stayed at 13 until more of nitrogen's steps were added, which made it 14, but that came after these results had been seen, so the gain is no test. It grew the metal in just 2 of 12 more that had been set aside as poorer tests. It grew a conducting nitride in 2 of 10 that did, and only from 450 °C. Of 28 that gave an oxide, another nitride or nothing, it wrongly grew the conductor in 11 (4 with that crowding), and nothing in 14. With O₂ or O₃ as the only co-reactant, all 12 processes of Co, Cu, Ni and W really gave oxides, but it gave the metal in 7. It was off by a mean 122 K (23% of the absolute temperature; +89 K with its sign) in 11 lowest reported temperatures of growth, most of all on the nitrides, against 79 K for guessing their median. In 11 temperatures of decomposition, many only bounds and none on Cu or Ni, it was off by 264 K (51%; +264 K), or 135 K (26%; +84 K) with graphite, against 66 K. Those figures count as 650 °C the 2 that didn't grow below that, and the 7 that didn't decompose (1 with graphite)."], "members": [{"member": "Al(CH3)3", "note": "None up to 923 K in rev-vdW-DF2, r²SCAN+rVV10, optB88-vdW and RPBE. The precursor's carbon has no sink in the model's main runs, so any that stays shuts the face, and limits the growth by assumption. A lack of deposition by the precursor alone, or a window's upper end, is therefore no sign that it's stable. In the other limit, if its carbon can also become graphite with no barrier, which may be too easy, the precursor alone first goes on depositing at 225 °C in rev-vdW-DF2. Only bare C atoms and chains become graphite, so any other fragments can jam the face, and delay that by over 100 K."}, {"member": "B2H6", "note": "None up to 923 K in rev-vdW-DF2, r²SCAN+rVV10, optB88-vdW and RPBE. The precursor's carbon has no sink in the model's main runs, so any that stays shuts the face, and limits the growth by assumption. A lack of deposition by the precursor alone, or a window's upper end, is therefore no sign that it's stable. In the other limit, if its carbon can also become graphite with no barrier, which may be too easy, the precursor alone first goes on depositing at 225 °C in rev-vdW-DF2. Only bare C atoms and chains become graphite, so any other fragments can jam the face, and delay that by over 100 K. Near or below the simulated amounts of B*, DFT's layers rebuild the face or react, so their saturation is unsure, and a real face may go on reacting."}, {"member": "CH3OH", "note": "None up to 923 K in rev-vdW-DF2, r²SCAN+rVV10, optB88-vdW and RPBE. The precursor's carbon has no sink in the model's main runs, so any that stays shuts the face, and limits the growth by assumption. A lack of deposition by the precursor alone, or a window's upper end, is therefore no sign that it's stable. In the other limit, if its carbon can also become graphite with no barrier, which may be too easy, the precursor alone first goes on depositing at 225 °C in rev-vdW-DF2. Only bare C atoms and chains become graphite, so any other fragments can jam the face, and delay that by over 100 K."}, {"member": "H2", "note": "None up to 923 K in rev-vdW-DF2, r²SCAN+rVV10, optB88-vdW and RPBE. The precursor's carbon has no sink in the model's main runs, so any that stays shuts the face, and limits the growth by assumption. A lack of deposition by the precursor alone, or a window's upper end, is therefore no sign that it's stable. In the other limit, if its carbon can also become graphite with no barrier, which may be too easy, the precursor alone first goes on depositing at 225 °C in rev-vdW-DF2. Only bare C atoms and chains become graphite, so any other fragments can jam the face, and delay that by over 100 K."}, {"member": "H2O", "note": "None up to 923 K in RPBE. With shared crowding, none. The cycles already deposit from 498 K in rev-vdW-DF2 (solid MoO2), 523 K in r²SCAN+rVV10 (solid MoO2) and 498 K in optB88-vdW (solid MoO2), and only the favouring of that solid keeps this from counting. How much of it would form wasn't calculated. At 375 °C rev-vdW-DF2 favours solid MoC after Mo(N(CH3)2)4, by 0.28 eV an atom; and MoO2 after H2O, by 0.63 eV an atom. The model keeps such atoms on top, for another dose to remove, so a real film may be less pure, or that solid. The precursor's carbon has no sink in the model's main runs, so any that stays shuts the face, and limits the growth by assumption. A lack of deposition by the precursor alone, or a window's upper end, is therefore no sign that it's stable. In the other limit, if its carbon can also become graphite with no barrier, which may be too easy, the precursor alone first goes on depositing at 225 °C in rev-vdW-DF2. Only bare C atoms and chains become graphite, so any other fragments can jam the face, and delay that by over 100 K. Near or below the simulated amounts of N* and O*, DFT's layers rebuild the face or react, so their saturation is unsure, and a real face may go on reacting.", "rev-vdW-DF2": 623.0, "r²SCAN+rVV10": 673.0, "optB88-vdW": 648.0}, {"member": "HCOOH", "note": "None up to 923 K in RPBE. With shared crowding, none. The cycles already deposit from 498 K in rev-vdW-DF2 (solid MoC), 523 K in r²SCAN+rVV10 (solid MoC) and 473 K in optB88-vdW (solid MoO2), and only the favouring of that solid keeps this from counting. How much of it would form wasn't calculated. The precursor's carbon has no sink in the model's main runs, so any that stays shuts the face, and limits the growth by assumption. A lack of deposition by the precursor alone, or a window's upper end, is therefore no sign that it's stable. In the other limit, if its carbon can also become graphite with no barrier, which may be too easy, the precursor alone first goes on depositing at 225 °C in rev-vdW-DF2. Only bare C atoms and chains become graphite, so any other fragments can jam the face, and delay that by over 100 K. At 175 °C in rev-vdW-DF2 the cycles don't settle, but swing, and their mean is given. Such swings need the model's uniform layer, and may not be real. Near or below the simulated amounts of N* and O*, DFT's layers rebuild the face or react, so their saturation is unsure, and a real face may go on reacting.", "rev-vdW-DF2": 823.0, "r²SCAN+rVV10": 823.0, "optB88-vdW": 873.0}, {"member": "N2H4", "note": "None up to 923 K in rev-vdW-DF2, r²SCAN+rVV10, optB88-vdW and RPBE. The cycles already deposit from 923 K in optB88-vdW (solid Mo2C), and only the favouring of that solid keeps this from counting. How much of it would form wasn't calculated. The precursor's carbon has no sink in the model's main runs, so any that stays shuts the face, and limits the growth by assumption. A lack of deposition by the precursor alone, or a window's upper end, is therefore no sign that it's stable. In the other limit, if its carbon can also become graphite with no barrier, which may be too easy, the precursor alone first goes on depositing at 225 °C in rev-vdW-DF2. Only bare C atoms and chains become graphite, so any other fragments can jam the face, and delay that by over 100 K. Near or below the simulated amounts of N*, DFT's layers rebuild the face or react, so their saturation is unsure, and a real face may go on reacting."}, {"member": "NH3", "note": "None up to 923 K in rev-vdW-DF2, r²SCAN+rVV10, optB88-vdW and RPBE. The precursor's carbon has no sink in the model's main runs, so any that stays shuts the face, and limits the growth by assumption. A lack of deposition by the precursor alone, or a window's upper end, is therefore no sign that it's stable. In the other limit, if its carbon can also become graphite with no barrier, which may be too easy, the precursor alone first goes on depositing at 225 °C in rev-vdW-DF2. Only bare C atoms and chains become graphite, so any other fragments can jam the face, and delay that by over 100 K. Near or below the simulated amounts of N*, DFT's layers rebuild the face or react, so their saturation is unsure, and a real face may go on reacting."}, {"member": "O2", "note": "None up to 923 K in RPBE. With shared crowding, none. The cycles already deposit from 573 K in rev-vdW-DF2 (solid MoO2), 623 K in r²SCAN+rVV10 (solid MoO2) and 598 K in optB88-vdW (solid MoO2), and only the favouring of that solid keeps this from counting. How much of it would form wasn't calculated. At 375 °C rev-vdW-DF2 favours solid MoC after Mo(N(CH3)2)4, by 0.30 eV an atom; and MoO2 after O2, by 1.53 eV an atom. The model keeps such atoms on top, for another dose to remove, so a real film may be less pure, or that solid. With O2 or O3 alone, all 12 checked published processes of Co, Cu, Ni and W gave oxides, which can't grow in these cycles, so the growth of metallic Mo is probably false. The precursor's carbon has no sink in the model's main runs, so any that stays shuts the face, and limits the growth by assumption. A lack of deposition by the precursor alone, or a window's upper end, is therefore no sign that it's stable. In the other limit, if its carbon can also become graphite with no barrier, which may be too easy, the precursor alone first goes on depositing at 225 °C in rev-vdW-DF2. Only bare C atoms and chains become graphite, so any other fragments can jam the face, and delay that by over 100 K. MoO3 leaves as fast as its vapour pressure in the model allows at 625 to 650 °C in rev-vdW-DF2; 350 to 375 °C in RPBE. That rate is an upper bound, and the pressure can be several powers of ten off, so any etching, onset or end of growth there is unsure. Up to 400 °C the film is etched as MoO3 in only some functionals (350 to 400 °C in RPBE), so that may be their error. At 350 °C that gas's vapour pressure is about 1e-16 Pa in rev-vdW-DF2, 1e-20 Pa in r²SCAN+rVV10, 1e-17 Pa in optB88-vdW and 1e-5 Pa in RPBE. Near or below the simulated amounts of N* and O*, DFT's layers rebuild the face or react, so their saturation is unsure, and a real face may go on reacting.", "rev-vdW-DF2": 623.0, "r²SCAN+rVV10": 673.0, "optB88-vdW": 648.0}, {"member": "O2 and then H2", "note": "None up to 923 K in RPBE. With shared crowding, 898 K. The cycles already deposit from 573 K in rev-vdW-DF2 (solid MoO2), 623 K in r²SCAN+rVV10 (solid MoO2) and 598 K in optB88-vdW (solid MoO2), and only the favouring of that solid keeps this from counting. How much of it would form wasn't calculated. At 375 °C rev-vdW-DF2 favours solid MoC after Mo(N(CH3)2)4, by 0.30 eV an atom; and MoO2 after O2, by 1.53 eV an atom. The model keeps such atoms on top, for another dose to remove, so a real film may be less pure, or that solid. The precursor's carbon has no sink in the model's main runs, so any that stays shuts the face, and limits the growth by assumption. A lack of deposition by the precursor alone, or a window's upper end, is therefore no sign that it's stable. In the other limit, if its carbon can also become graphite with no barrier, which may be too easy, the precursor alone first goes on depositing at 225 °C in rev-vdW-DF2. Only bare C atoms and chains become graphite, so any other fragments can jam the face, and delay that by over 100 K. MoO3 leaves as fast as its vapour pressure in the model allows at 625 to 650 °C in rev-vdW-DF2; 300 to 375 °C in RPBE. That rate is an upper bound, and the pressure can be several powers of ten off, so any etching, onset or end of growth there is unsure. Up to 400 °C the film is etched as MoO3 in only some functionals (325 to 400 °C in RPBE), so that may be their error. At 325 °C that gas's vapour pressure is about 1e-17 Pa in rev-vdW-DF2, 1e-21 Pa in r²SCAN+rVV10, 1e-19 Pa in optB88-vdW and 1e-6 Pa in RPBE. Near or below the simulated amounts of N* and O*, DFT's layers rebuild the face or react, so their saturation is unsure, and a real face may go on reacting.", "rev-vdW-DF2": 623.0, "r²SCAN+rVV10": 648.0, "optB88-vdW": 648.0}, {"member": "O3", "note": "None up to 923 K in RPBE. With shared crowding, none. The cycles already deposit from 573 K in rev-vdW-DF2 (solid MoO2), 623 K in r²SCAN+rVV10 (solid MoO2) and 598 K in optB88-vdW (solid MoO2), and only the favouring of that solid keeps this from counting. How much of it would form wasn't calculated. At 375 °C rev-vdW-DF2 favours solid MoC after Mo(N(CH3)2)4, by 0.30 eV an atom; and MoO2 after O3, by 1.54 eV an atom. The model keeps such atoms on top, for another dose to remove, so a real film may be less pure, or that solid. With O2 or O3 alone, all 12 checked published processes of Co, Cu, Ni and W gave oxides, which can't grow in these cycles, so the growth of metallic Mo is probably false. The precursor's carbon has no sink in the model's main runs, so any that stays shuts the face, and limits the growth by assumption. A lack of deposition by the precursor alone, or a window's upper end, is therefore no sign that it's stable. In the other limit, if its carbon can also become graphite with no barrier, which may be too easy, the precursor alone first goes on depositing at 225 °C in rev-vdW-DF2. Only bare C atoms and chains become graphite, so any other fragments can jam the face, and delay that by over 100 K. MoO3 leaves as fast as its vapour pressure in the model allows at 625 to 650 °C in rev-vdW-DF2; 350 to 375 °C in RPBE. That rate is an upper bound, and the pressure can be several powers of ten off, so any etching, onset or end of growth there is unsure. Up to 400 °C the film is etched as MoO3 in only some functionals (350 to 400 °C in RPBE), so that may be their error. At 350 °C that gas's vapour pressure is about 1e-16 Pa in rev-vdW-DF2, 1e-20 Pa in r²SCAN+rVV10, 1e-17 Pa in optB88-vdW and 1e-5 Pa in RPBE. Near or below the simulated amounts of N* and O*, DFT's layers rebuild the face or react, so their saturation is unsure, and a real face may go on reacting.", "rev-vdW-DF2": 623.0, "r²SCAN+rVV10": 673.0, "optB88-vdW": 648.0}, {"member": "O3 and then H2", "note": "None up to 923 K in RPBE. With shared crowding, 898 K. The cycles already deposit from 573 K in rev-vdW-DF2 (solid MoO2), 623 K in r²SCAN+rVV10 (solid MoO2) and 598 K in optB88-vdW (solid MoO2), and only the favouring of that solid keeps this from counting. How much of it would form wasn't calculated. At 375 °C rev-vdW-DF2 favours solid MoC after Mo(N(CH3)2)4, by 0.30 eV an atom; and MoO2 after O3, by 1.54 eV an atom. The model keeps such atoms on top, for another dose to remove, so a real film may be less pure, or that solid. The precursor's carbon has no sink in the model's main runs, so any that stays shuts the face, and limits the growth by assumption. A lack of deposition by the precursor alone, or a window's upper end, is therefore no sign that it's stable. In the other limit, if its carbon can also become graphite with no barrier, which may be too easy, the precursor alone first goes on depositing at 225 °C in rev-vdW-DF2. Only bare C atoms and chains become graphite, so any other fragments can jam the face, and delay that by over 100 K. MoO3 leaves as fast as its vapour pressure in the model allows at 625 to 650 °C in rev-vdW-DF2; 300 to 375 °C in RPBE. That rate is an upper bound, and the pressure can be several powers of ten off, so any etching, onset or end of growth there is unsure. Up to 400 °C the film is etched as MoO3 in only some functionals (325 to 400 °C in RPBE), so that may be their error. At 325 °C that gas's vapour pressure is about 1e-17 Pa in rev-vdW-DF2, 1e-21 Pa in r²SCAN+rVV10, 1e-19 Pa in optB88-vdW and 1e-6 Pa in RPBE. Near or below the simulated amounts of N* and O*, DFT's layers rebuild the face or react, so their saturation is unsure, and a real face may go on reacting.", "rev-vdW-DF2": 623.0, "r²SCAN+rVV10": 648.0, "optB88-vdW": 648.0}, {"member": "Si2H6", "note": "None up to 923 K in rev-vdW-DF2, r²SCAN+rVV10, optB88-vdW and RPBE. The precursor's carbon has no sink in the model's main runs, so any that stays shuts the face, and limits the growth by assumption. A lack of deposition by the precursor alone, or a window's upper end, is therefore no sign that it's stable. In the other limit, if its carbon can also become graphite with no barrier, which may be too easy, the precursor alone first goes on depositing at 225 °C in rev-vdW-DF2. Only bare C atoms and chains become graphite, so any other fragments can jam the face, and delay that by over 100 K."}, {"member": "SiH4", "note": "None up to 923 K in rev-vdW-DF2, r²SCAN+rVV10, optB88-vdW and RPBE. The precursor's carbon has no sink in the model's main runs, so any that stays shuts the face, and limits the growth by assumption. A lack of deposition by the precursor alone, or a window's upper end, is therefore no sign that it's stable. In the other limit, if its carbon can also become graphite with no barrier, which may be too easy, the precursor alone first goes on depositing at 225 °C in rev-vdW-DF2. Only bare C atoms and chains become graphite, so any other fragments can jam the face, and delay that by over 100 K."}], "agreement": {"margin": 25.0, "all methods": {"on_each_member's_sign": {"agree": 6, "disagree": 0}, "on_each_pair's_order": {"agree": 5, "disagree": 0, "too_close_to_tell": 10}}, "r²SCAN+rVV10 against rev-vdW-DF2": {"on_each_member's_sign": {"agree": 6, "disagree": 0}, "on_each_pair's_order": {"agree": 5, "disagree": 0, "too_close_to_tell": 10}, "mean_difference": 33.3, "mean_absolute_difference_as_percent_of_the_mean_size": 5.1, "mean_absolute_difference_in_changes_between_members_as_percent_of_their_mean_size": 35.0}, "optB88-vdW against rev-vdW-DF2": {"on_each_member's_sign": {"agree": 6, "disagree": 0}, "on_each_pair's_order": {"agree": 5, "disagree": 0, "too_close_to_tell": 10}, "mean_difference": 29.2, "mean_absolute_difference_as_percent_of_the_mean_size": 4.4, "mean_absolute_difference_in_changes_between_members_as_percent_of_their_mean_size": 12.5}}}, {"quantity": "the width of the film's window of self-limited growth up to 400 °C, in K (25 for each temperature in it)", "methods_and_checks": ["Our own mean-field simulations of thermal ALD on one face of the film, every 25 °C from 50 to 650 °C, with rate constants from plane-wave DFT: rev-vdW-DF2's structures and vibrations, and each functional's single points. Doses are 10 Pa of the precursor for 2 s and 100 Pa of each co-reactant for 10 s. optB88-vdW is close kin to rev-vdW-DF2, and RPBE has no dispersion, which can give a molecule a false barrier to landing. The model has only the film's own surface and buries free carbon only where a quantity says so, so it can miss the decomposition that ends a real window. It assumes that by-products never return, so that an uphill cycle can run, that a dose of Si or B limits itself, and that just one layer of a compound film can react in a cycle, and mixes freely. It also assumes that H and a co-reactant's own species don't crowd the precursor's, though in DFT's layers they do. Many windows rest on that, so a note gives rev-vdW-DF2's value with shared crowding where it differs. Each cycle has its own list of steps, whose choice can change a carbon-bearing precursor's growth hundreds of times, and decide whether there is any. A full layer can jam, since a step's products need their whole size in it, which can give a false lack of growth. Growth can be very sensitive to those sizes: making one residue 7% smaller cut one cycle's a hundredfold, and giving fragments that differ only in H their own sizes, in place of one, moved some onsets by over 200 K, in several functionals alike. Growth counts as the film's where it's near its composition, the precursor doesn't go on depositing with its residues, and no one foreign solid stays favoured, with over one atom a nm² of its foreign elements on the face, through all the doses (in unlimited growth, the precursor's) of the last cycle, or of most of the last ones where they swing. One usually is after some dose, so a real film may be impure. Growth doesn't count as self-limited where a longer dose of the precursor, or of a co-reactant with Al or Zn, was found to raise the deposit steeply, to several layers. All four functionals put every checked deposition from a halide, a carbonyl or RuO4 too far uphill, by about half of its enthalpy's mean size, so a lack of growth, or etching, may be false even where they agree. This model missed our pass mark against published processes (70% of each outcome right, and temperatures within 50 K, better than guessing their median and 75% in order). So did an earlier version, whose cases guided its changes. It ran at its own doses, on flat faces, and is fitted to no case, but wasn't built blind to any. Growth counted, self-limited or not, at any temperature that the paper tried, unless one foreign solid stayed favoured. The figures are rev-vdW-DF2's. Its new cases are too few for a pass. Of 6 processes that grew the metal, it grew it in 3, but all of those are just old cases with one more dose. In 6 that grew an oxide or a nitride, it grew no metal, but nothing else either. For 7 precursors, its temperatures of decomposition were a mean 219 K from the published ones (42% of the absolute temperature; +162 K with its sign), or 120 K (23%; +40 K) if their carbon can become graphite, against 85 K for guessing their median. Many of the published ones are only upper bounds, and one is disputed. On the old cases, which are no test of the changes, it grew the metal in 19 of the 24 that did (RPBE in 4, and rev-vdW-DF2 in 2 if every adsorbate crowds every other), and wrongly in 3 of the 11 that didn't. It was off by 78 K (16%; +58 K) in 18 lowest reported temperatures of growth, against 47 K for guessing, and by 267 K (50%; +255 K) in 8 of decomposition, or 126 K (24%; +37 K) with graphite, against 86 K. Temperatures outside 50 to 650 °C count as those ends, and without graphite 9 of the 15 precursors didn't decompose below 650 °C. Most of the processes that grew the metal burn the ligands of Ru, Rh or Ir, and none confirms the model's growth from a chloride, or of a silicide or an aluminide. The model also missed our pass mark on published processes for Co, Cu, Ni, Pt, W and four nitrides, with no silicide or aluminide among them. They were listed beforehand, but the model was then changed after runs on closely related cycles, and a few weren't calculated. In rev-vdW-DF2 it grew the metal in 13 of 15 that did (7 if every adsorbate crowds every other, and 4 in RPBE), though two of those were only a Cu precursor's own decomposition. The count stayed at 13 until more of nitrogen's steps were added, which made it 14, but that came after these results had been seen, so the gain is no test. It grew the metal in just 2 of 12 more that had been set aside as poorer tests. It grew a conducting nitride in 2 of 10 that did, and only from 450 °C. Of 28 that gave an oxide, another nitride or nothing, it wrongly grew the conductor in 11 (4 with that crowding), and nothing in 14. With O₂ or O₃ as the only co-reactant, all 12 processes of Co, Cu, Ni and W really gave oxides, but it gave the metal in 7. It was off by a mean 122 K (23% of the absolute temperature; +89 K with its sign) in 11 lowest reported temperatures of growth, most of all on the nitrides, against 79 K for guessing their median. In 11 temperatures of decomposition, many only bounds and none on Cu or Ni, it was off by 264 K (51%; +264 K), or 135 K (26%; +84 K) with graphite, against 66 K. Those figures count as 650 °C the 2 that didn't grow below that, and the 7 that didn't decompose (1 with graphite)."], "members": [{"member": "Al(CH3)3", "note": "The precursor's carbon has no sink in the model's main runs, so any that stays shuts the face, and limits the growth by assumption. A lack of deposition by the precursor alone, or a window's upper end, is therefore no sign that it's stable. In the other limit, if its carbon can also become graphite with no barrier, which may be too easy, the precursor alone first goes on depositing at 225 °C in rev-vdW-DF2. Only bare C atoms and chains become graphite, so any other fragments can jam the face, and delay that by over 100 K.", "rev-vdW-DF2": 0.0, "r²SCAN+rVV10": 0.0, "optB88-vdW": 0.0, "RPBE": 0.0}, {"member": "B2H6", "note": "The precursor's carbon has no sink in the model's main runs, so any that stays shuts the face, and limits the growth by assumption. A lack of deposition by the precursor alone, or a window's upper end, is therefore no sign that it's stable. In the other limit, if its carbon can also become graphite with no barrier, which may be too easy, the precursor alone first goes on depositing at 225 °C in rev-vdW-DF2. Only bare C atoms and chains become graphite, so any other fragments can jam the face, and delay that by over 100 K. Near or below the simulated amounts of B*, DFT's layers rebuild the face or react, so their saturation is unsure, and a real face may go on reacting.", "rev-vdW-DF2": 0.0, "r²SCAN+rVV10": 0.0, "optB88-vdW": 0.0, "RPBE": 0.0}, {"member": "CH3OH", "note": "The precursor's carbon has no sink in the model's main runs, so any that stays shuts the face, and limits the growth by assumption. A lack of deposition by the precursor alone, or a window's upper end, is therefore no sign that it's stable. In the other limit, if its carbon can also become graphite with no barrier, which may be too easy, the precursor alone first goes on depositing at 225 °C in rev-vdW-DF2. Only bare C atoms and chains become graphite, so any other fragments can jam the face, and delay that by over 100 K.", "rev-vdW-DF2": 0.0, "r²SCAN+rVV10": 0.0, "optB88-vdW": 0.0, "RPBE": 0.0}, {"member": "H2", "note": "The precursor's carbon has no sink in the model's main runs, so any that stays shuts the face, and limits the growth by assumption. A lack of deposition by the precursor alone, or a window's upper end, is therefore no sign that it's stable. In the other limit, if its carbon can also become graphite with no barrier, which may be too easy, the precursor alone first goes on depositing at 225 °C in rev-vdW-DF2. Only bare C atoms and chains become graphite, so any other fragments can jam the face, and delay that by over 100 K.", "rev-vdW-DF2": 0.0, "r²SCAN+rVV10": 0.0, "optB88-vdW": 0.0, "RPBE": 0.0}, {"member": "H2O", "note": "With shared crowding, 0 K. The precursor's own deposition leaves 0 K of rev-vdW-DF2's window if its carbon can also become graphite with no barrier. At 375 °C rev-vdW-DF2 favours solid MoC after Mo(N(CH3)2)4, by 0.28 eV an atom; and MoO2 after H2O, by 0.63 eV an atom. The model keeps such atoms on top, for another dose to remove, so a real film may be less pure, or that solid. The precursor's carbon has no sink in the model's main runs, so any that stays shuts the face, and limits the growth by assumption. A lack of deposition by the precursor alone, or a window's upper end, is therefore no sign that it's stable. In the other limit, if its carbon can also become graphite with no barrier, which may be too easy, the precursor alone first goes on depositing at 225 °C in rev-vdW-DF2. Only bare C atoms and chains become graphite, so any other fragments can jam the face, and delay that by over 100 K. Near or below the simulated amounts of N* and O*, DFT's layers rebuild the face or react, so their saturation is unsure, and a real face may go on reacting.", "rev-vdW-DF2": 75.0, "r²SCAN+rVV10": 25.0, "optB88-vdW": 50.0, "RPBE": 0.0}, {"member": "HCOOH", "note": "The precursor's carbon has no sink in the model's main runs, so any that stays shuts the face, and limits the growth by assumption. A lack of deposition by the precursor alone, or a window's upper end, is therefore no sign that it's stable. In the other limit, if its carbon can also become graphite with no barrier, which may be too easy, the precursor alone first goes on depositing at 225 °C in rev-vdW-DF2. Only bare C atoms and chains become graphite, so any other fragments can jam the face, and delay that by over 100 K. At 175 °C in rev-vdW-DF2 the cycles don't settle, but swing, and their mean is given. Such swings need the model's uniform layer, and may not be real. Near or below the simulated amounts of N* and O*, DFT's layers rebuild the face or react, so their saturation is unsure, and a real face may go on reacting.", "rev-vdW-DF2": 0.0, "r²SCAN+rVV10": 0.0, "optB88-vdW": 0.0, "RPBE": 0.0}, {"member": "N2H4", "note": "The precursor's carbon has no sink in the model's main runs, so any that stays shuts the face, and limits the growth by assumption. A lack of deposition by the precursor alone, or a window's upper end, is therefore no sign that it's stable. In the other limit, if its carbon can also become graphite with no barrier, which may be too easy, the precursor alone first goes on depositing at 225 °C in rev-vdW-DF2. Only bare C atoms and chains become graphite, so any other fragments can jam the face, and delay that by over 100 K. Near or below the simulated amounts of N*, DFT's layers rebuild the face or react, so their saturation is unsure, and a real face may go on reacting.", "rev-vdW-DF2": 0.0, "r²SCAN+rVV10": 0.0, "optB88-vdW": 0.0, "RPBE": 0.0}, {"member": "NH3", "note": "The precursor's carbon has no sink in the model's main runs, so any that stays shuts the face, and limits the growth by assumption. A lack of deposition by the precursor alone, or a window's upper end, is therefore no sign that it's stable. In the other limit, if its carbon can also become graphite with no barrier, which may be too easy, the precursor alone first goes on depositing at 225 °C in rev-vdW-DF2. Only bare C atoms and chains become graphite, so any other fragments can jam the face, and delay that by over 100 K. Near or below the simulated amounts of N*, DFT's layers rebuild the face or react, so their saturation is unsure, and a real face may go on reacting.", "rev-vdW-DF2": 0.0, "r²SCAN+rVV10": 0.0, "optB88-vdW": 0.0, "RPBE": 0.0}, {"member": "O2", "note": "With shared crowding, 0 K. The precursor's own deposition leaves 0 K of rev-vdW-DF2's window if its carbon can also become graphite with no barrier. At 375 °C rev-vdW-DF2 favours solid MoC after Mo(N(CH3)2)4, by 0.30 eV an atom; and MoO2 after O2, by 1.53 eV an atom. The model keeps such atoms on top, for another dose to remove, so a real film may be less pure, or that solid. With O2 or O3 alone, all 12 checked published processes of Co, Cu, Ni and W gave oxides, which can't grow in these cycles, so the growth of metallic Mo is probably false. The precursor's carbon has no sink in the model's main runs, so any that stays shuts the face, and limits the growth by assumption. A lack of deposition by the precursor alone, or a window's upper end, is therefore no sign that it's stable. In the other limit, if its carbon can also become graphite with no barrier, which may be too easy, the precursor alone first goes on depositing at 225 °C in rev-vdW-DF2. Only bare C atoms and chains become graphite, so any other fragments can jam the face, and delay that by over 100 K. MoO3 leaves as fast as its vapour pressure in the model allows at 625 to 650 °C in rev-vdW-DF2; 350 to 375 °C in RPBE. That rate is an upper bound, and the pressure can be several powers of ten off, so any etching, onset or end of growth there is unsure. Up to 400 °C the film is etched as MoO3 in only some functionals (350 to 400 °C in RPBE), so that may be their error. At 350 °C that gas's vapour pressure is about 1e-16 Pa in rev-vdW-DF2, 1e-20 Pa in r²SCAN+rVV10, 1e-17 Pa in optB88-vdW and 1e-5 Pa in RPBE. Near or below the simulated amounts of N* and O*, DFT's layers rebuild the face or react, so their saturation is unsure, and a real face may go on reacting.", "rev-vdW-DF2": 75.0, "r²SCAN+rVV10": 25.0, "optB88-vdW": 50.0, "RPBE": 0.0}, {"member": "O2 and then H2", "note": "With shared crowding, 0 K. The precursor's own deposition leaves 0 K of rev-vdW-DF2's window if its carbon can also become graphite with no barrier. At 375 °C rev-vdW-DF2 favours solid MoC after Mo(N(CH3)2)4, by 0.30 eV an atom; and MoO2 after O2, by 1.53 eV an atom. The model keeps such atoms on top, for another dose to remove, so a real film may be less pure, or that solid. The precursor's carbon has no sink in the model's main runs, so any that stays shuts the face, and limits the growth by assumption. A lack of deposition by the precursor alone, or a window's upper end, is therefore no sign that it's stable. In the other limit, if its carbon can also become graphite with no barrier, which may be too easy, the precursor alone first goes on depositing at 225 °C in rev-vdW-DF2. Only bare C atoms and chains become graphite, so any other fragments can jam the face, and delay that by over 100 K. MoO3 leaves as fast as its vapour pressure in the model allows at 625 to 650 °C in rev-vdW-DF2; 300 to 375 °C in RPBE. That rate is an upper bound, and the pressure can be several powers of ten off, so any etching, onset or end of growth there is unsure. Up to 400 °C the film is etched as MoO3 in only some functionals (325 to 400 °C in RPBE), so that may be their error. At 325 °C that gas's vapour pressure is about 1e-17 Pa in rev-vdW-DF2, 1e-21 Pa in r²SCAN+rVV10, 1e-19 Pa in optB88-vdW and 1e-6 Pa in RPBE. Near or below the simulated amounts of N* and O*, DFT's layers rebuild the face or react, so their saturation is unsure, and a real face may go on reacting.", "rev-vdW-DF2": 75.0, "r²SCAN+rVV10": 50.0, "optB88-vdW": 50.0, "RPBE": 0.0}, {"member": "O3", "note": "With shared crowding, 0 K. The precursor's own deposition leaves 0 K of rev-vdW-DF2's window if its carbon can also become graphite with no barrier. At 375 °C rev-vdW-DF2 favours solid MoC after Mo(N(CH3)2)4, by 0.30 eV an atom; and MoO2 after O3, by 1.54 eV an atom. The model keeps such atoms on top, for another dose to remove, so a real film may be less pure, or that solid. With O2 or O3 alone, all 12 checked published processes of Co, Cu, Ni and W gave oxides, which can't grow in these cycles, so the growth of metallic Mo is probably false. The precursor's carbon has no sink in the model's main runs, so any that stays shuts the face, and limits the growth by assumption. A lack of deposition by the precursor alone, or a window's upper end, is therefore no sign that it's stable. In the other limit, if its carbon can also become graphite with no barrier, which may be too easy, the precursor alone first goes on depositing at 225 °C in rev-vdW-DF2. Only bare C atoms and chains become graphite, so any other fragments can jam the face, and delay that by over 100 K. MoO3 leaves as fast as its vapour pressure in the model allows at 625 to 650 °C in rev-vdW-DF2; 350 to 375 °C in RPBE. That rate is an upper bound, and the pressure can be several powers of ten off, so any etching, onset or end of growth there is unsure. Up to 400 °C the film is etched as MoO3 in only some functionals (350 to 400 °C in RPBE), so that may be their error. At 350 °C that gas's vapour pressure is about 1e-16 Pa in rev-vdW-DF2, 1e-20 Pa in r²SCAN+rVV10, 1e-17 Pa in optB88-vdW and 1e-5 Pa in RPBE. Near or below the simulated amounts of N* and O*, DFT's layers rebuild the face or react, so their saturation is unsure, and a real face may go on reacting.", "rev-vdW-DF2": 75.0, "r²SCAN+rVV10": 25.0, "optB88-vdW": 50.0, "RPBE": 0.0}, {"member": "O3 and then H2", "note": "With shared crowding, 0 K. The precursor's own deposition leaves 0 K of rev-vdW-DF2's window if its carbon can also become graphite with no barrier. At 375 °C rev-vdW-DF2 favours solid MoC after Mo(N(CH3)2)4, by 0.30 eV an atom; and MoO2 after O3, by 1.54 eV an atom. The model keeps such atoms on top, for another dose to remove, so a real film may be less pure, or that solid. The precursor's carbon has no sink in the model's main runs, so any that stays shuts the face, and limits the growth by assumption. A lack of deposition by the precursor alone, or a window's upper end, is therefore no sign that it's stable. In the other limit, if its carbon can also become graphite with no barrier, which may be too easy, the precursor alone first goes on depositing at 225 °C in rev-vdW-DF2. Only bare C atoms and chains become graphite, so any other fragments can jam the face, and delay that by over 100 K. MoO3 leaves as fast as its vapour pressure in the model allows at 625 to 650 °C in rev-vdW-DF2; 300 to 375 °C in RPBE. That rate is an upper bound, and the pressure can be several powers of ten off, so any etching, onset or end of growth there is unsure. Up to 400 °C the film is etched as MoO3 in only some functionals (325 to 400 °C in RPBE), so that may be their error. At 325 °C that gas's vapour pressure is about 1e-17 Pa in rev-vdW-DF2, 1e-21 Pa in r²SCAN+rVV10, 1e-19 Pa in optB88-vdW and 1e-6 Pa in RPBE. Near or below the simulated amounts of N* and O*, DFT's layers rebuild the face or react, so their saturation is unsure, and a real face may go on reacting.", "rev-vdW-DF2": 75.0, "r²SCAN+rVV10": 50.0, "optB88-vdW": 50.0, "RPBE": 0.0}, {"member": "Si2H6", "note": "The precursor's carbon has no sink in the model's main runs, so any that stays shuts the face, and limits the growth by assumption. A lack of deposition by the precursor alone, or a window's upper end, is therefore no sign that it's stable. In the other limit, if its carbon can also become graphite with no barrier, which may be too easy, the precursor alone first goes on depositing at 225 °C in rev-vdW-DF2. Only bare C atoms and chains become graphite, so any other fragments can jam the face, and delay that by over 100 K.", "rev-vdW-DF2": 0.0, "r²SCAN+rVV10": 0.0, "optB88-vdW": 0.0, "RPBE": 0.0}, {"member": "SiH4", "note": "The precursor's carbon has no sink in the model's main runs, so any that stays shuts the face, and limits the growth by assumption. A lack of deposition by the precursor alone, or a window's upper end, is therefore no sign that it's stable. In the other limit, if its carbon can also become graphite with no barrier, which may be too easy, the precursor alone first goes on depositing at 225 °C in rev-vdW-DF2. Only bare C atoms and chains become graphite, so any other fragments can jam the face, and delay that by over 100 K.", "rev-vdW-DF2": 0.0, "r²SCAN+rVV10": 0.0, "optB88-vdW": 0.0, "RPBE": 0.0}], "agreement": {"margin": 25.0, "all methods but RPBE": {"on_each_member's_sign": {"agree": 2, "disagree": 0, "too_close_to_tell": 12}, "on_each_pair's_order": {"agree": 18, "disagree": 0, "too_close_to_tell": 73}}, "all methods": {"on_each_member's_sign": {"agree": 0, "disagree": 0, "too_close_to_tell": 14}, "on_each_pair's_order": {"agree": 0, "disagree": 0, "too_close_to_tell": 91}}, "r²SCAN+rVV10 against rev-vdW-DF2": {"on_each_member's_sign": {"agree": 2, "disagree": 0, "too_close_to_tell": 12}, "on_each_pair's_order": {"agree": 18, "disagree": 0, "too_close_to_tell": 73}, "mean_difference": -14.3, "mean_absolute_difference_as_percent_of_the_mean_size": 53.3, "mean_absolute_difference_in_changes_between_members_as_percent_of_their_mean_size": 57.8}, "optB88-vdW against rev-vdW-DF2": {"on_each_member's_sign": {"agree": 5, "disagree": 0, "too_close_to_tell": 9}, "on_each_pair's_order": {"agree": 45, "disagree": 0, "too_close_to_tell": 46}, "mean_difference": -8.93, "mean_absolute_difference_as_percent_of_the_mean_size": 33.3, "mean_absolute_difference_in_changes_between_members_as_percent_of_their_mean_size": 33.3}, "RPBE against rev-vdW-DF2": {"on_each_member's_sign": {"agree": 0, "disagree": 0, "too_close_to_tell": 14}, "on_each_pair's_order": {"agree": 0, "disagree": 0, "too_close_to_tell": 91}, "mean_difference": -26.8, "mean_absolute_difference_as_percent_of_the_mean_size": 100.0, "mean_absolute_difference_in_changes_between_members_as_percent_of_their_mean_size": 100.0}}}]}